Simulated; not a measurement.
{"material": "P-3m1 CaZn₂As₂(0001) on P-42₁m BaS₃(100)", "family": "junctions of semiconductors and insulators", "design": {"substrate": "BaS3", "film": "CaZn2As2", "fit": 1}, "method": "One abrupt interface between two stoichiometric slabs in vacuum, at 0 K, with the film strained to the substrate. Indices are on the axes of each space group's standard setting. Each crystal was relaxed beforehand in r²SCAN+rVV10 in VASP. The learned potential PET-MAD ranked its faces and endings, and with D3 chose the arrangement, and but for magnetic metals and some other magnets set the film's thinning and inner displacements and each slab's far face, which DFT holds as they are. r²SCAN+rVV10 in our DFT code (PAW, 480 eV, dipole correction) relaxed up to 6 Å on each side of the interface, and the same atoms of each slab alone, for up to three pairs of endings. The values are those of the pair with the highest work of separation less the cost of its two cuts, which is the potential's less what the bare slabs gain in DFT. Band edges are those of the unstrained bulk crystals in HSE06, plus any spin–orbit shift from r²SCAN in VASP, lined up by the atoms' potentials in each slab's middle, and followed to the interface along any field there.", "check_against_measurements": {"summary": "The valence offsets were compared with published measurements on 103 pairs, whatever face was measured, and the conduction offsets on 40, many of them derived from measured gaps. They were 0.91 and 0.93 eV off (root mean square). Half of the valence offsets were within 0.38 eV, but 19 missed by over 1 eV, and the worst by 3.9 eV. Sorted afterwards, those with a face that is said to be made neutral by a partly filled plane, or with a warning of a field, did no better than predicting no change, and those with a gap of over 6 eV were about 1.2 eV off. The work and the dipole are unchecked. About a fifth of the library was added after this comparison: most of its magnets, ordered alloys and semimetals, every crystal of over 24 atoms, and those with Pr, Nd or a noble gas.", "properties": {"valence offset": {"bar": "missed, with a mean error in a change of 0.92 eV, against a bar of 0.35 and 1.76 for predicting no change", "least_change_taken_as_resolved": "0.95 eV"}, "conduction offset": {"bar": "missed, with a mean error in a change of 0.70 eV, against a bar of 0.35 and 1.42 for predicting no change", "least_change_taken_as_resolved": "0.95 eV"}}}, "warnings": ["Nothing tests how far the two crystals would react in time, or whether this interface could be grown. Other faces, endings or oxygen contents can give very different values."], "substrate": {"formula": "BaS3", "space_group": "P-42_1m", "lattice_lengths_A": [6.869, 6.869, 4.164], "face": "(100)", "cells_in_the_ending": 1, "outer_planes_before_relaxing": "S, BaS at 1.2 Å, S at 2.5 Å", "on_the_relaxed_bare_face": "each element's outermost atom lies at a depth of 0.0 Å for S and 1.5 Å for Ba", "hse06_gap_eV": 2.45, "r2scan_rvv10_gap_without_spin_orbit_coupling_eV": 1.77, "spin_orbit_coupling_included": true, "bare_ionisation_energy_eV": 5.89, "bare_electron_affinity_eV": 3.44}, "film": {"formula": "CaZn2As2", "space_group": "P-3m1", "lattice_lengths_A": [4.134, 4.134, 6.963], "face": "(0001)", "cells_in_the_ending": 1, "outer_planes_before_relaxing": "Zn, As at 0.8 Å, Ca at 2.6 Å", "on_the_relaxed_bare_face": "each element's outermost atom lies at a depth of 0.0 Å for Zn, 0.4 Å for As and 2.4 Å for Ca", "note": "The lattice lengths are the unstrained crystal's, and the bare levels the strained film's.", "hse06_gap_eV": 1.21, "r2scan_rvv10_gap_without_spin_orbit_coupling_eV": 0.89, "spin_orbit_coupling_included": true, "bare_ionisation_energy_eV": 4.47, "bare_electron_affinity_eV": 3.26}, "fit": "2 cells of CaZn₂As₂(0001) on 1 of BaS₃(100), with [11-20] along [001], in 28.6 Å² and 64 atoms; the film is strained by +0.7% and −4.1% in the plane and +1.2% along its normal", "values": {"valence_offset_eV": 1.75, "conduction_offset_eV": 0.51, "work_of_separation_J_per_m2": 0.64, "shortest_distance_across_A": 2.35, "interface_dipole_eV": 0.33, "alignment": "staggered (type II), with the lower conduction edge in BaS₃ and the higher valence edge in CaZn₂As₂"}, "standard_errors": {}, "definitions": {"valence_offset_eV": "The film's valence edge less the substrate's.", "conduction_offset_eV": "The film's conduction edge less the substrate's.", "work_of_separation_J_per_m2": "The energy to part the interface into two relaxed slabs, with the film still strained.", "shortest_distance_across_A": "The shortest distance between an atom of the substrate and one of the film.", "interface_dipole_eV": "How far joining raises the film's levels against the substrate's, from where a common vacuum level puts them."}, "search": ["the learned potential PET-MAD, with D3's dispersion, relaxed 32 placings, and has a work of separation of 0.72 J/m² for this one", "BaS₃ ends, before relaxing and in one cell of its face, in S, BaS at 1.2 Å, S at 2.5 Å", "CaZn₂As₂ ends, before relaxing and in one cell of its face, in Zn, As at 0.8 Å, Ca at 2.6 Å"], "other_endings": [], "bonding": "shortest distance across 2.35 Å (Zn–S, the film's atom first); contacts within 1.17 times their covalent radii and 0.7 Å of both atoms' shortest: Zn–S 3.5 per nm² at 2.35 Å, Zn–Ba 3.5 per nm² at 3.94 Å", "structure": {"cell_A": [[4.164, 0.0, 0.0], [0.0, 6.869, 0.0], [0.0, 0.0, 61.44]], "symbols": "S Ba S S S Ba S S S Ba S S S Ba S S S Ba S S S Ba S S Zn As Ca As Zn Zn As Ca As Zn Zn As Ca As Zn Zn As Ca As Zn Zn As Ca As Zn Zn As Ca As Zn Zn As Ca As Zn Zn As Ca As Zn", "substrate_atoms": 24, "positions_from_the_learned_potential_A": [[2.14, 1.43, 6.76], [4.14, 3.36, 8.23], [3.26, 0.14, 7.9], [2.14, 5.71, 9.15], [1.99, 2.17, 10.3], [4.14, 6.82, 11.46], [0.86, 3.41, 11.53], [1.99, 4.67, 12.72], [2.18, 1.23, 13.7], [0.0, 3.43, 14.93], [3.3, 0.0, 14.93], [2.18, 5.64, 16.16], [1.99, 2.2, 17.13], [0.0, 0.0, 18.36], [0.86, 3.43, 18.36], [1.99, 4.67, 19.59], [2.18, 1.23, 20.57], [0.02, 3.41, 21.78], [3.31, 6.86, 21.78], [2.17, 5.61, 23.01], [2.0, 2.2, 24.07], [0.0, 6.83, 25.09], [0.85, 3.46, 25.27], [2.07, 4.78, 26.35], [1.53, 2.44, 54.68], [3.61, 1.34, 54.28], [3.61, 3.62, 52.31], [1.53, 2.5, 50.49], [3.61, 1.39, 49.7], [1.53, 2.47, 47.91], [3.61, 1.35, 47.11], [3.61, 3.65, 45.28], [1.53, 2.5, 43.46], [3.61, 1.39, 42.66], [1.53, 2.47, 40.86], [3.61, 1.35, 40.06], [3.61, 3.65, 38.24], [1.53, 2.5, 36.41], [3.61, 1.39, 35.61], [1.53, 2.47, 33.81], [3.61, 1.36, 33.03], [3.6, 3.71, 31.18], [1.52, 2.54, 29.4], [3.6, 1.45, 28.91], [3.61, 5.88, 54.68], [1.53, 4.77, 54.28], [1.53, 0.18, 52.31], [3.61, 5.93, 50.49], [1.53, 4.82, 49.7], [3.61, 5.9, 47.91], [1.53, 4.79, 47.11], [1.53, 0.21, 45.28], [3.61, 5.94, 43.46], [1.53, 4.82, 42.66], [3.61, 5.9, 40.86], [1.53, 4.79, 40.06], [1.53, 0.21, 38.24], [3.61, 5.94, 36.41], [1.53, 4.82, 35.61], [3.61, 5.9, 33.81], [1.53, 4.79, 33.04], [1.53, 0.2, 31.18], [3.61, 5.98, 29.26], [1.52, 4.83, 28.62]], "relaxed_positions_A": [[2.14, 1.43, 6.76], [4.14, 3.36, 8.23], [3.26, 0.14, 7.9], [2.14, 5.71, 9.15], [1.99, 2.17, 10.3], [4.14, 6.82, 11.46], [0.86, 3.41, 11.53], [1.99, 4.67, 12.72], [2.18, 1.23, 13.7], [0.0, 3.43, 14.93], [3.3, 0.0, 14.93], [2.18, 5.64, 16.16], [1.99, 2.2, 17.13], [0.0, 0.0, 18.36], [0.86, 3.43, 18.36], [1.99, 4.67, 19.59], [2.18, 1.23, 20.57], [0.01, 3.43, 21.83], [3.31, 6.88, 21.79], [2.19, 5.66, 23.05], [2.0, 2.2, 24.04], [0.02, 6.88, 25.21], [0.85, 3.49, 25.21], [2.08, 4.76, 26.34], [1.48, 2.39, 54.61], [3.56, 1.28, 54.21], [3.56, 3.56, 52.25], [1.48, 2.44, 50.43], [3.56, 1.33, 49.64], [1.48, 2.41, 47.84], [3.56, 1.3, 47.04], [3.56, 3.59, 45.22], [1.48, 2.45, 43.39], [3.56, 1.33, 42.59], [1.48, 2.41, 40.79], [3.56, 1.3, 40.0], [3.56, 3.59, 38.17], [1.48, 2.45, 36.35], [3.56, 1.33, 35.55], [1.48, 2.41, 33.75], [3.56, 1.31, 32.96], [3.55, 3.64, 31.13], [1.46, 2.46, 29.25], [3.54, 1.38, 28.85], [3.56, 5.82, 54.61], [1.48, 4.72, 54.21], [1.48, 0.13, 52.25], [3.56, 5.87, 50.43], [1.48, 4.76, 49.64], [3.56, 5.85, 47.84], [1.48, 4.73, 47.04], [1.48, 0.15, 45.22], [3.56, 5.88, 43.39], [1.48, 4.76, 42.59], [3.56, 5.85, 40.79], [1.48, 4.73, 40.0], [1.48, 0.15, 38.17], [3.56, 5.88, 36.35], [1.48, 4.76, 35.55], [3.56, 5.85, 33.75], [1.48, 4.74, 32.96], [1.48, 0.16, 31.15], [3.57, 5.91, 29.17], [1.47, 4.77, 28.61]], "largest_force_eV_per_A": 0.047}, "run_times": ["structure search with the learned potential PET-MAD and D3 (64 atoms): 155 s on 16 vCPUs (AMD EPYC).", "r²SCAN+rVV10 potentials and edges of a bulk crystal in our DFT code, 2 runs (5 to 8 atoms): 8 to 10 s each on 16 vCPUs (Intel Xeon).", "HSE06 band edges of a bulk crystal in our DFT code, 2 runs (5 to 8 atoms): 12 to 15 s each on 16 vCPUs (Intel Xeon).", "r²SCAN+rVV10 relaxation of a slab in our DFT code, 3 runs (24 to 64 atoms): 20 to 131 s each on 16 vCPUs (AMD EPYC).", "r²SCAN+rVV10 single point of a slab in our DFT code, 3 runs (24 to 64 atoms): 15 to 108 s each on 16 vCPUs (AMD EPYC)."]}